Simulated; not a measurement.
{"material": "P6/mmm YSi₂(10-11) on Pnma Sb₂S₃(100)", "family": "metals on semiconductors and insulators", "design": {"substrate": "Sb2S3", "film": "YSi2 P6/mmm", "fit": 1}, "method": "One abrupt interface between two stoichiometric slabs in vacuum, at 0 K, with the film strained to the substrate. Each crystal was relaxed beforehand in r²SCAN+rVV10 in VASP. The learned potential PET-MAD ranked its faces and endings, and with D3 chose the arrangement, and but for a ferromagnet set the film's thinning and inner displacements and each slab's far face, which DFT holds as they are. r²SCAN+rVV10 in our DFT code (PAW, 480 eV, dipole correction) relaxed up to 6 Å on each side of the interface, and the same atoms of each slab alone, for up to three pairs of endings. The values are those of the pair with the highest work of separation less what its two cuts cost in the potential. Band edges are those of the unstrained bulk crystals in HSE06, plus any spin–orbit shift from r²SCAN in VASP, lined up by the atoms' potentials in each slab's middle, and followed to the interface along any field there.", "check_against_measurements": {"summary": "The barriers were compared with published measurements on 249 pairs, whatever face was measured and with a pair's two barriers related by its measured gap, and were 0.45 eV off for electrons and 0.53 for holes (root mean square), with the largest misses on wide gaps. Their differences between two substrates under one metal beat predicting none, though for electrons only narrowly without the gaps of over 5 eV, but those between two metals on one substrate didn't: they were 0.44 eV off against 0.38, though 70% of those measured at 0.2 eV or more had the right sign. The works were compared with those of 62 pairs, mostly from liquid drops on ceramics or glass and then raised by 28% (the median by which the solid metals' calculated surface energies exceed their liquids' measured surface tensions), and were 0.76 J/m² too high on average, most of all on nitrides, SiC and diamond, and their differences were worse than predicting none (1.04 against 0.54 J/m²). The dipole is unchecked. Where two metals' barriers were calculated to differ by 0.65 eV or more, the measured difference was typically a third of that, so a ranking of metals is the calculation's, and may not hold in real contacts. The 25 electron barriers that were calculated at 0.6 eV or less, with 1.5 eV or more for holes, were 0.5 eV too low on average. About a fifth of the library was added after this comparison: most of its magnets, ordered alloys and semimetals, every crystal of over 24 atoms, and those with Pr, Nd or a noble gas. Eleven electron barriers with those metals, seven of them Cr's, were then 0.77 eV off, or 0.43 without Cr on BN, which was 2.2 eV too low. Three more were stopped unfinished.", "properties": {"electron barrier": {"bar": "missed, with an error in a change of substrate of 0.63 eV, against a bar of 0.40 and 1.31 for predicting no change", "least_change_taken_as_resolved": "0.65 eV"}, "hole barrier": {"bar": "missed, with an error in a change of substrate of 0.80 eV, against a bar of 0.40 and 1.71 for predicting no change", "least_change_taken_as_resolved": "0.8 eV"}}, "failed": {"a barrier's change between two metals on one substrate": "an error of 0.44 eV, against a bar of 0.40 and 0.38 for predicting no change", "work of separation": "an error in a change of 1.04 J/m², against a bar of 0.45 and 0.54 for predicting no change"}}, "known_limit": "Against measurements of liquid metals on crystals with a gap, this method's works of separation did worse than predicting no change. They are those of ideal, clean faces, and can be many times the measured ones, above all on diamond, SiC and nitrides.", "warnings": ["Nothing tests whether the two crystals would react, or whether this interface could be grown. Other faces, endings or oxygen contents can give very different values."], "caution": "Some of these results are doubtful; see the notes after them.", "substrate": {"formula": "Sb2S3", "space_group": "Pnma", "lattice_lengths_A": [11.443, 3.839, 11.22], "face": "(100)", "cells_in_the_ending": 1, "outer_planes_before_relaxing": "S, SbS at 0.8 Å, SbS at 1.9 Å, SbS at 2.8 Å", "hse06_gap_eV": 1.78, "spin_orbit_coupling_included": true, "bare_ionisation_energy_eV": 5.79, "bare_electron_affinity_eV": 4.0}, "film": {"formula": "YSi2", "space_group": "P6/mmm", "lattice_lengths_A": [4.067, 4.067, 3.975], "face": "(10-11)", "cells_in_the_ending": 1, "outer_planes_before_relaxing": "Si, Y at 0.4 Å, Si at 0.9 Å, Si at 2.6 Å", "bare_work_function_eV": 4.12}, "fit": "6 cells of YSi₂(10-11) on 3 of Sb₂S₃(100), with [2-1-1-3] along [010], in 129.2 Å² and 210 atoms; the film is strained by +2.8% and −3.0% in the plane and +0.7% along its normal", "values": {"electron_barrier_eV": 0.36, "hole_barrier_eV": 1.42, "work_of_separation_J_per_m2": 0.52, "shortest_distance_across_A": 2.63, "interface_dipole_eV": -0.25}, "standard_errors": {}, "definitions": {"electron_barrier_eV": "The substrate's conduction edge less the Fermi level.", "hole_barrier_eV": "The Fermi level less the substrate's valence edge.", "work_of_separation_J_per_m2": "The energy to part the interface into two relaxed slabs, with the film still strained.", "shortest_distance_across_A": "The shortest distance between an atom of the substrate and one of the film.", "interface_dipole_eV": "How far joining raises the film's levels against the substrate's, from where a common vacuum level puts them."}, "search": ["the learned potential PET-MAD, with D3's dispersion, relaxed 32 placings, and has a work of separation of 0.58 J/m² for this one", "Sb₂S₃ ends, before relaxing and in one cell of its face, in S, SbS at 0.8 Å, SbS at 1.9 Å, SbS at 2.8 Å", "YSi₂ ends, before relaxing and in one cell of its face, in Si, Y at 0.4 Å, Si at 0.9 Å, Si at 2.6 Å"], "other_endings": [], "bonding": "shortest distance across 2.63 Å (Si–Sb, the film's atom first); contacts within 1.17 times their covalent radii and 0.7 Å of both atoms' shortest: Si–Sb 0.8 per nm² at 2.63 Å, Y–S 3.9 per nm² at 2.76–3.30 Å", "structure": {"cell_A": [[-11.517, 0.0, 0.0], [-3.839, -11.22, 0.0], [0.0, 0.0, 50.4]], "symbols": "S Sb S S Sb Sb S S Sb S S Sb S S Sb Sb S S Sb S S Sb S S Sb Sb S S Sb S S Sb S S Sb Sb S S Sb S S Sb S S Sb Sb S S Sb S S Sb S S Sb Sb S S Sb S S Sb S S Sb Sb S S Sb S S Sb S S Sb Sb S S Sb S S Sb S S Sb Sb S S Sb S S Sb S S Sb Sb S S Sb S S Sb S S Sb Sb S S Sb S S Sb S S Sb Sb S S Sb S Si Y Si Si Y Si Si Y Si Si Y Si Si Y Si Si Y Si Si Y Si Si Y Si Si Y Si Si Y Si Si Y Si Si Y Si Si Y Si Si Y Si Si Y Si Si Y Si Si Y Si Si Y Si Si Y Si Si Y Si Si Y Si Si Y Si Si Y Si Si Y Si Si Y Si Si Y Si Si Y Si Si Y Si Si Y Si Si Y Si", "substrate_atoms": 120, "positions_from_the_learned_potential_A": [[-10.57, -9.14, 7.46], [-8.65, -10.79, 8.15], [-8.65, -6.27, 8.2], [-10.56, -1.45, 9.28], [-10.56, -7.39, 9.39], [-8.64, -3.62, 10.14], [-8.64, -9.91, 10.42], [-10.56, -4.97, 11.17], [-10.57, -0.42, 11.51], [-8.64, -2.2, 12.19], [-10.56, -7.75, 13.19], [-8.64, -6.0, 13.84], [-8.64, -10.54, 14.12], [-10.56, -4.24, 14.96], [-10.56, -9.27, 15.21], [-8.64, -1.95, 15.86], [-8.64, -6.98, 16.11], [-10.56, -0.68, 16.96], [-10.56, -5.22, 17.23], [-8.64, -3.47, 17.88], [-10.56, -9.08, 18.91], [-8.64, -10.83, 19.56], [-8.64, -6.29, 19.84], [-10.56, -1.37, 20.69], [-10.56, -7.56, 20.93], [-8.64, -3.66, 21.59], [-8.64, -9.85, 21.83], [-10.56, -4.93, 22.68], [-10.56, -0.39, 22.95], [-8.64, -2.14, 23.6], [-10.55, -7.76, 24.65], [-8.65, -5.9, 25.23], [-8.67, -10.66, 25.8], [-10.63, -4.19, 26.32], [-10.51, -9.2, 26.67], [-8.51, -1.51, 27.31], [-8.65, -6.93, 27.57], [-10.55, -0.71, 28.4], [-10.63, -5.21, 28.57], [-8.64, -3.64, 29.24], [-6.73, -9.14, 7.46], [-4.81, -10.79, 8.15], [-4.81, -6.27, 8.2], [-6.72, -1.45, 9.28], [-6.73, -7.39, 9.39], [-4.8, -3.62, 10.14], [-4.8, -9.91, 10.42], [-6.72, -4.97, 11.17], [-6.73, -0.42, 11.51], [-4.8, -2.2, 12.19], [-6.72, -7.75, 13.19], [-4.8, -6.0, 13.84], [-4.8, -10.54, 14.12], [-6.72, -4.24, 14.96], [-6.72, -9.27, 15.21], [-4.8, -1.95, 15.86], [-4.8, -6.98, 16.11], [-6.72, -0.68, 16.96], [-6.72, -5.22, 17.23], [-4.8, -3.47, 17.88], [-6.72, -9.08, 18.91], [-4.8, -10.83, 19.56], [-4.8, -6.29, 19.84], [-6.72, -1.37, 20.69], [-6.72, -7.56, 20.93], [-4.8, -3.66, 21.59], [-4.8, -9.85, 21.83], [-6.72, -4.93, 22.68], [-6.72, -0.39, 22.95], [-4.8, -2.14, 23.6], [-6.84, -7.78, 24.6], [-4.85, -5.96, 25.19], [-4.85, -10.5, 25.63], [-6.65, -4.3, 26.31], [-6.77, -9.16, 26.65], [-4.68, -0.91, 28.85], [-4.8, -7.11, 27.45], [-7.31, -0.23, 29.06], [-6.79, -5.31, 28.56], [-4.59, -3.41, 29.33], [-14.4, -9.14, 7.46], [-12.48, -10.79, 8.15], [-12.48, -6.27, 8.2], [-2.88, -1.45, 9.28], [-2.89, -7.39, 9.39], [-12.48, -3.62, 10.14], [-12.48, -9.91, 10.42], [-2.88, -4.97, 11.17], [-2.89, -0.42, 11.51], [-0.97, -2.2, 12.19], [-2.88, -7.75, 13.19], [-12.48, -6.0, 13.84], [-12.48, -10.54, 14.12], [-2.88, -4.24, 14.96], [-14.4, -9.27, 15.21], [-0.96, -1.95, 15.86], [-12.48, -6.98, 16.11], [-2.88, -0.68, 16.96], [-2.88, -5.22, 17.23], [-12.48, -3.47, 17.88], [-14.4, -9.08, 18.91], [-12.48, -10.83, 19.56], [-12.48, -6.29, 19.84], [-2.88, -1.37, 20.69], [-2.88, -7.56, 20.93], [-12.48, -3.66, 21.59], [-12.48, -9.85, 21.83], [-2.88, -4.93, 22.68], [-2.88, -0.39, 22.95], [-0.96, -2.14, 23.6], [-2.85, -7.83, 24.59], [-12.51, -5.94, 25.19], [-12.41, -10.58, 25.69], [-2.97, -4.33, 26.24], [-14.47, -9.13, 26.67], [-1.07, -1.64, 27.37], [-12.53, -6.98, 27.5], [-2.1, -0.13, 29.07], [-2.89, -5.35, 28.46], [-12.64, -3.54, 29.19], [-13.12, -10.48, 42.94], [-2.94, -7.88, 42.23], [-11.49, -8.96, 42.21], [-4.53, -9.43, 40.18], [-13.02, -10.54, 39.78], [-3.02, -7.87, 39.31], [-13.03, -8.46, 37.59], [-4.31, -9.54, 37.13], [-12.88, -10.61, 36.68], [-11.39, -11.18, 34.92], [-12.91, -8.52, 34.48], [-4.12, -9.63, 34.02], [-14.34, -10.12, 32.08], [-5.58, -11.19, 31.83], [-12.78, -8.56, 31.23], [-7.37, -10.48, 42.94], [-8.7, -7.88, 42.23], [-5.73, -8.96, 42.21], [-10.29, -9.43, 40.18], [-7.26, -10.54, 39.78], [-8.78, -7.87, 39.31], [-7.27, -8.46, 37.59], [-10.07, -9.54, 37.13], [-7.12, -10.61, 36.68], [-5.62, -11.17, 34.92], [-7.14, -8.54, 34.49], [-9.89, -9.63, 34.05], [-8.59, -10.06, 32.12], [-11.4, -11.2, 31.83], [-7.03, -8.54, 31.25], [-11.84, -6.74, 42.94], [-1.67, -4.14, 42.23], [-10.21, -5.22, 42.21], [-3.25, -5.69, 40.18], [-11.74, -6.8, 39.78], [-1.74, -4.13, 39.31], [-11.75, -4.72, 37.59], [-3.03, -5.8, 37.13], [-11.6, -6.87, 36.68], [-10.11, -7.47, 34.95], [-11.65, -4.76, 34.58], [-2.87, -5.88, 34.04], [-13.11, -6.39, 32.09], [-4.37, -7.46, 31.97], [-11.41, -4.9, 31.6], [-6.09, -6.74, 42.94], [-7.42, -4.14, 42.23], [-4.45, -5.22, 42.21], [-9.01, -5.69, 40.18], [-5.98, -6.8, 39.78], [-7.5, -4.13, 39.31], [-5.99, -4.72, 37.59], [-8.79, -5.8, 37.13], [-5.84, -6.87, 36.68], [-4.34, -7.46, 34.93], [-5.87, -4.77, 34.54], [-8.61, -5.9, 34.13], [-7.34, -6.41, 32.22], [-10.12, -7.46, 32.02], [-5.75, -4.91, 31.43], [-10.56, -3.0, 42.94], [-0.39, -0.4, 42.23], [-8.93, -1.48, 42.21], [-1.97, -1.95, 40.18], [-10.46, -3.06, 39.78], [-0.46, -0.39, 39.31], [-10.47, -0.98, 37.59], [-1.75, -2.05, 37.13], [-10.32, -3.13, 36.68], [-8.8, -3.72, 34.96], [-10.37, -1.03, 34.54], [-1.62, -2.11, 34.03], [-11.72, -2.63, 32.24], [-3.01, -3.72, 31.78], [-10.21, -1.12, 31.35], [-4.81, -3.0, 42.94], [-6.14, -0.4, 42.23], [-3.17, -1.48, 42.21], [-7.73, -1.95, 40.18], [-4.7, -3.06, 39.78], [-6.22, -0.39, 39.31], [-4.71, -0.98, 37.59], [-7.51, -2.05, 37.13], [-4.56, -3.13, 36.68], [-3.06, -3.71, 34.91], [-4.61, -1.03, 34.54], [-7.35, -2.13, 34.06], [-6.04, -2.67, 32.21], [-8.8, -3.73, 31.96], [-4.47, -1.07, 31.43]], "relaxed_positions_A": [[-10.57, -9.14, 7.46], [-8.65, -10.79, 8.15], [-8.65, -6.27, 8.2], [-10.56, -1.45, 9.28], [-10.56, -7.39, 9.39], [-8.64, -3.62, 10.14], [-8.64, -9.91, 10.42], [-10.56, -4.97, 11.17], [-10.57, -0.42, 11.51], [-8.64, -2.2, 12.19], [-10.56, -7.75, 13.19], [-8.64, -6.0, 13.84], [-8.64, -10.54, 14.12], [-10.56, -4.24, 14.96], [-10.56, -9.27, 15.21], [-8.64, -1.95, 15.86], [-8.64, -6.98, 16.11], [-10.56, -0.68, 16.96], [-10.56, -5.22, 17.23], [-8.64, -3.47, 17.88], [-10.56, -9.08, 18.91], [-8.64, -10.83, 19.56], [-8.64, -6.29, 19.84], [-10.56, -1.37, 20.69], [-10.56, -7.56, 20.93], [-8.64, -3.66, 21.59], [-8.64, -9.85, 21.83], [-10.56, -4.93, 22.68], [-10.56, -0.39, 22.95], [-8.64, -2.14, 23.6], [-10.53, -7.75, 24.61], [-8.67, -5.9, 25.24], [-8.65, -10.64, 25.68], [-10.61, -4.16, 26.3], [-10.51, -9.22, 26.61], [-8.48, -1.54, 27.4], [-8.65, -6.96, 27.53], [-10.55, -0.71, 28.42], [-10.63, -5.18, 28.58], [-8.62, -3.61, 29.27], [-6.73, -9.14, 7.46], [-4.81, -10.79, 8.15], [-4.81, -6.27, 8.2], [-6.72, -1.45, 9.28], [-6.73, -7.39, 9.39], [-4.8, -3.62, 10.14], [-4.8, -9.91, 10.42], [-6.72, -4.97, 11.17], [-6.73, -0.42, 11.51], [-4.8, -2.2, 12.19], [-6.72, -7.75, 13.19], [-4.8, -6.0, 13.84], [-4.8, -10.54, 14.12], [-6.72, -4.24, 14.96], [-6.72, -9.27, 15.21], [-4.8, -1.95, 15.86], [-4.8, -6.98, 16.11], [-6.72, -0.68, 16.96], [-6.72, -5.22, 17.23], [-4.8, -3.47, 17.88], [-6.72, -9.08, 18.91], [-4.8, -10.83, 19.56], [-4.8, -6.29, 19.84], [-6.72, -1.37, 20.69], [-6.72, -7.56, 20.93], [-4.8, -3.66, 21.59], [-4.8, -9.85, 21.83], [-6.72, -4.93, 22.68], [-6.72, -0.39, 22.95], [-4.8, -2.14, 23.6], [-6.82, -7.74, 24.58], [-4.87, -5.92, 25.23], [-4.83, -10.5, 25.56], [-6.63, -4.28, 26.34], [-6.76, -9.19, 26.58], [-4.62, -1.06, 28.72], [-4.81, -7.09, 27.46], [-7.27, -0.2, 29.06], [-6.79, -5.34, 28.6], [-4.53, -3.51, 29.38], [-14.4, -9.14, 7.46], [-12.48, -10.79, 8.15], [-12.48, -6.27, 8.2], [-2.88, -1.45, 9.28], [-2.89, -7.39, 9.39], [-12.48, -3.62, 10.14], [-12.48, -9.91, 10.42], [-2.88, -4.97, 11.17], [-2.89, -0.42, 11.51], [-0.97, -2.2, 12.19], [-2.88, -7.75, 13.19], [-12.48, -6.0, 13.84], [-12.48, -10.54, 14.12], [-2.88, -4.24, 14.96], [-14.4, -9.27, 15.21], [-0.96, -1.95, 15.86], [-12.48, -6.98, 16.11], [-2.88, -0.68, 16.96], [-2.88, -5.22, 17.23], [-12.48, -3.47, 17.88], [-14.4, -9.08, 18.91], [-12.48, -10.83, 19.56], [-12.48, -6.29, 19.84], [-2.88, -1.37, 20.69], [-2.88, -7.56, 20.93], [-12.48, -3.66, 21.59], [-12.48, -9.85, 21.83], [-2.88, -4.93, 22.68], [-2.88, -0.39, 22.95], [-0.96, -2.14, 23.6], [-2.83, -7.8, 24.59], [-12.53, -5.94, 25.19], [-12.43, -10.6, 25.65], [-2.94, -4.34, 26.27], [-14.43, -9.17, 26.63], [-1.04, -1.68, 27.37], [-12.47, -7.01, 27.46], [-2.12, -0.15, 29.03], [-2.85, -5.38, 28.49], [-12.61, -3.54, 29.19], [-13.16, -10.43, 43.02], [-2.98, -7.83, 42.31], [-11.52, -8.91, 42.29], [-4.57, -9.37, 40.26], [-13.06, -10.49, 39.86], [-3.06, -7.82, 39.39], [-13.06, -8.41, 37.67], [-4.35, -9.48, 37.21], [-12.92, -10.55, 36.76], [-11.43, -11.17, 34.97], [-12.95, -8.51, 34.53], [-4.15, -9.62, 34.05], [-14.34, -10.12, 32.1], [-5.57, -11.23, 31.9], [-12.82, -8.57, 31.18], [-7.4, -10.43, 43.02], [-8.74, -7.83, 42.31], [-5.76, -8.91, 42.29], [-10.33, -9.37, 40.26], [-7.3, -10.49, 39.86], [-8.82, -7.82, 39.39], [-7.3, -8.41, 37.67], [-10.11, -9.48, 37.21], [-7.16, -10.55, 36.76], [-5.65, -11.16, 34.97], [-7.17, -8.54, 34.54], [-9.93, -9.64, 34.04], [-8.58, -10.08, 32.13], [-11.39, -11.23, 31.89], [-7.05, -8.54, 31.23], [-11.88, -6.69, 43.02], [-1.7, -4.09, 42.31], [-10.24, -5.17, 42.29], [-3.29, -5.63, 40.26], [-11.78, -6.75, 39.86], [-1.78, -4.08, 39.39], [-11.78, -4.67, 37.67], [-3.07, -5.74, 37.21], [-11.64, -6.81, 36.76], [-10.15, -7.47, 34.99], [-11.65, -4.77, 34.63], [-2.87, -5.87, 34.06], [-13.11, -6.42, 32.1], [-4.34, -7.47, 32.03], [-11.44, -4.89, 31.61], [-6.12, -6.69, 43.02], [-7.46, -4.09, 42.31], [-4.48, -5.17, 42.29], [-9.05, -5.63, 40.26], [-6.02, -6.75, 39.86], [-7.54, -4.08, 39.39], [-6.02, -4.67, 37.67], [-8.83, -5.74, 37.21], [-5.88, -6.81, 36.76], [-4.38, -7.44, 34.98], [-5.88, -4.76, 34.6], [-8.63, -5.89, 34.15], [-7.35, -6.42, 32.23], [-10.11, -7.47, 32.06], [-5.75, -4.92, 31.44], [-10.6, -2.95, 43.02], [-0.42, -0.35, 42.31], [-8.96, -1.43, 42.29], [-2.01, -1.89, 40.26], [-10.5, -3.01, 39.86], [-0.5, -0.34, 39.39], [-10.5, -0.93, 37.67], [-1.79, -2.0, 37.21], [-10.36, -3.07, 36.76], [-8.84, -3.69, 35.01], [-10.37, -1.02, 34.57], [-1.63, -2.11, 34.07], [-11.72, -2.64, 32.27], [-2.99, -3.73, 31.89], [-10.25, -1.11, 31.34], [-4.84, -2.95, 43.02], [-6.18, -0.35, 42.31], [-3.2, -1.43, 42.29], [-7.77, -1.89, 40.26], [-4.74, -3.01, 39.86], [-6.26, -0.34, 39.39], [-4.74, -0.93, 37.67], [-7.55, -2.0, 37.21], [-4.6, -3.07, 36.76], [-3.1, -3.69, 34.98], [-4.63, -1.0, 34.61], [-7.35, -2.12, 34.06], [-6.01, -2.68, 32.23], [-8.78, -3.74, 32.02], [-4.49, -1.07, 31.36]], "largest_force_eV_per_A": 0.025}, "notes_on_the_results": {"warnings": ["The interface has rearranged, moving an atom of Sb in Sb₂S₃ by 1.7 Å. The work includes that, and another search could end elsewhere."]}, "run_times": ["structure search with the learned potential PET-MAD and D3 (210 atoms): 477 s on 16 vCPUs (AMD EPYC).", "r²SCAN+rVV10 potentials and edges of a bulk crystal in our DFT code (20 atoms): 6 s on 16 vCPUs (AMD EPYC).", "HSE06 band edges of a bulk crystal in our DFT code (20 atoms): 18 s on 16 vCPUs (AMD EPYC).", "r²SCAN+rVV10 relaxation of a slab in our DFT code, 3 runs (90 to 210 atoms): 65 to 480 s each on 16 vCPUs (AMD EPYC).", "r²SCAN+rVV10 single point of a slab in our DFT code (210 atoms): 471 s on 60 vCPUs (AMD EPYC).", "r²SCAN+rVV10 single point of a slab in our DFT code, 2 runs (90 to 120 atoms): 260 to 277 s each on 16 vCPUs (Intel Xeon)."]}